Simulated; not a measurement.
{"formula": "Sc3TiRu4", "space_group": "P4/mmm", "property": "plasma frequency and Fermi velocity", "method": {"name": "r²SCAN", "program": "The DFT code and BoltzTraP2 26.3.1", "known_error": "In our tests on 28 metals, its plasma frequencies missed the measured ones by 13% in the median and were mostly too high, most of all in the magnets Fe and FeSn, at 1.7 and 2.6 times the measured."}, "notes": ["BoltzTraP2 interpolated the bands from 2541 irreducible k-points. The sums over the Fermi surface are at 300 K, without spin–orbit coupling. The plasma frequency is Drude's, unscreened. All electrons are taken to have one mean free path λ, which isn't calculated. Correlations that make electrons heavier are left out."], "structure": {"cell": {"a": 3.15, "c": 12.717}, "sites": [["Sc", "1a", 0, 0, 0], ["Sc", "2g", 0, 0, 0.2525], ["Ti", "1b", 0, 0, 0.5], ["Ru", "2h", 0.5, 0.5, 0.1273], ["Ru", "2h", 0.5, 0.5, 0.3847]], "relaxed_in": "r²SCAN", "starting_structure": "a guess, made by putting other elements into another crystal's structure, and relaxing or resizing it with learned potentials"}, "values": {"plasma_frequency_eV": 6.26, "rms_fermi_velocity_1e5_m_per_s": 6.26, "resistivity_times_mean_free_path_1e-16_ohm_m2": 8.57, "lowest_plasma_frequency_eV": 5.79, "highest_plasma_frequency_eV": 6.48, "resistivity_times_mean_free_path_along_best_axis_1e-16_ohm_m2": 8.07, "resistivity_times_mean_free_path_along_worst_axis_1e-16_ohm_m2": 9.81}, "ground_state": {"method": "r²SCAN", "program": "dft", "energy_above_hull_meV_per_atom": 4, "magnetic_order": "none"}, "notes_on_the_results": {"notes": ["The plasma frequency is 6.48 eV in the ab plane and 5.79 along c, with a root mean square of 6.26. On their own k-mesh, these sums have 0.60 states per eV and atom at the Fermi level.", "The resistivity times λ is 8.07 × 10⁻¹⁶ Ω m² in the ab plane and 9.81 along c, with a harmonic mean of 8.57."]}, "run_times": {"this_property": ["r²SCAN single point with band energies, 2 runs (8 atoms, 324 k-points): 13 s (bands at 77 k-points) and 16 s (bands at 180 k-points) on 4 vCPUs (AMD EPYC).", "r²SCAN single point with band energies, 8 runs (8 atoms, 324 k-points): from 7 s (bands at 396 k-points) to 33 s (bands at 320 k-points) on 16 vCPUs (AMD EPYC), summing to 2.0 min.", "BoltzTraP2, band interpolation and Boltzmann transport, 5 runs (8 atoms, 9 bands): from 8 s (77 irreducible k-points) to 59 s (2,541 irreducible k-points) on 4 vCPUs (Intel Xeon), summing to 1.8 min.", "Together these used 42 vCPU-minutes."]}}